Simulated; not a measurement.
{"property": "local vibrational modes of a defect", "host": "monoclinic HfO₂", "formula": "HfO2", "defect": "N on a site of O paired with Si on a site of Hf", "symbol": "N_O–Si_Hf", "charge": "+3", "space_group_of_the_host": "P2_1/c", "series": ["Local modes of N on a site of O paired with another defect, in monoclinic HfO₂", "Local modes of N_O–Si_Hf in monoclinic HfO₂, by charge", "Local modes of N_O–Si_Hf(+3) across hosts"], "method": "Every value is calculated by DFT, and not measured, in the plane-wave PAW program VASP 6.6.1, and is in the meta-GGA r²SCAN unless it's under another method's name. The cell has 96 sites, on the lattice of r²SCAN in our DFT code, with one mean-value k-point, a cutoff of 500 eV and the PAW files Hf_sv_GW, N_GW_new, O_GW_new and Si. Its charge has a uniform background, and its forces no correction for that. Each run began with a rough one in PBEsol, from neutral atoms, whose mismatch in charge can set off a BRMIX warning there. The form and spin that it starts from were the lowest at this charge in HSE06, in a search of many sites, shapes and spins in our DFT code, on an earlier build, in which this charge is stable for some Fermi levels. That leaves out states whose carrier spreads into the host's bands. Such a search misses a lower form in about 4% of cases. r²SCAN relaxed that start, and moved each light atom (N#1 and Si#2) by ±0.02 Å along three axes. The other force constants began as the perfect supercell's in r²SCAN, with guessed springs for new bonds. Those that a local mode needs were then calculated, by further moves along it, until at least 95% of it lay along calculated moves. That analysis is by our own code. To compare methods, the screened hybrid HSE06 and the GGAs PBEsol and RPBE were each set to relax the defect in that cell, and to move it there along the highest of those modes, up to three (only the highest of a degenerate set), allowing for a small change in their shape. All keep that one lattice. Each method's own would change its values. There is no dispersion term, spin–orbit coupling, temperature or zero-point expansion of the lattice.", "lab_check": "For modes of heavier atoms, r²SCAN passed a check against 45 measured lines in semiconductors, with none in an oxide. It found no mode for one. Its harmonic values of the rest were 2.0% off on average and 9% at worst, and its changes between defects in one host were 8% off, with the right sign in 269 of the 270 that were over 3%. HSE06 was about 2% off, and PBEsol and RPBE 3 to 4% too low. Over both H and heavier atoms, 45 isotope shifts were 4.6% off. Most of the measured lines were read in abstracts, reviews and tables, and no mode in a gap of the host's bands was among them.", "known_error": "In 95 defects in oxides, nitrides and other crystals with wide gaps, a cell of about twice this size changed local modes by 0.5% on average and 2.6% at most, but for one that relaxed otherwise. A 2×2×2 k-mesh changed those of about 120 defects by 0.2% on average and 3% at most. Harder PAW files at 950 eV changed 115 defects' modes by 0.5% on average and 7% at most. Moving every atom changed three defects' by at most 0.2%. A mode near a band's edge can count as local in one cell and not in another, and one can be missed if it's weakly localised, above all in a gap, or if it lies mostly on a displaced neighbour. Under 1,000 cm⁻¹ HSE06's values, which come from its forces, are now and then rough. ", "definitions": "A local mode here lies outside the perfect crystal's phonon bands (over 1% above their top, or in a gap and 2.5% clear of them), and has at least 30% of its kinetic energy on the light atoms and their neighbours. The defect's other atoms may have modes of their own, which are given apart, and only where they were calculated and lie over 2% above the bands. The point group is that of the atoms within about 3 Å of the defect, to 0.05 Å. Modes that it makes degenerate are given as one, at their mean, since the cell's shape and its k-points can split them, and can lower the point group too. Wavenumbers are harmonic unless they're called anharmonic, and are for each element's commonest isotope. Whether a mode shows in infrared absorption or Raman scattering isn't calculated. A light atom's force constants and own wavenumbers are with every other atom held, along its three principal axes, and aren't lines of a spectrum. Its quartiles are those of the wavenumbers among which its kinetic energy along that axis is shared once all atoms move. Inside the host's bands these are rough, since they rest mostly on the perfect crystal's force constants, and are no sharp lines. A small v is a vacancy.", "structure_in_r²SCAN": {"shape": "One N lies between the sites, with 2 O at 1.41 to 1.46 Å, 1 Si at 1.82 Å and 1 Hf at 2.55 Å. One Si lies 0.76 Å from a 7-fold site of Hf, with 4 O at 1.72 to 1.81 Å and 1 N at 1.82 Å. A 3-fold site of O is empty, 1.57 Å from the N and 2.66 Å from the Si. Those two atoms are 1.82 Å apart.", "point_group": "C1", "atoms_Å": {"N#1": "0.000 0.000 0.000", "Si#2": "1.715 -0.450 0.397", "O#3": "-0.342 1.052 0.882", "O#4": "0.079 0.541 -1.352", "O#5": "1.760 -1.675 1.598", "O#6": "2.544 0.696 -0.610", "O#7": "2.021 -1.706 -0.818", "O#8": "2.078 0.657 1.784", "Hf#9": "-1.534 -0.662 -1.930"}, "largest_force_left_eV/Å": 0.006}, "electrons_in_r²SCAN": {"net_spin_μB": 0, "least_gap_within_one_spin_at_the_k_point_eV": 4.37, "energies_of_other_net_spins_above_it_unrelaxed_eV": {"2 μB": 4.49}}, "top_of_the_host's_phonon_bands_in_r²SCAN": "820 cm⁻¹, from the force constants of a perfect cell of 144 sites. Those lack the long-range field of the longest longitudinal optical waves, which may lie higher, or in a gap. Without that field a gap among the optical bands can also close, and a mode in it then isn't listed.", "local_modes": [{"r²SCAN_wavenumber_cm⁻¹": 1011, "degeneracy": 1, "lies": "23% above the host's phonon bands", "shares_of_its_kinetic_energy": {"N#1": 0.58, "O#3": 0.27, "O#4": 0.11, "Si#2": 0.04}, "moves_for_a_longest_of_1": {"N#1": "0.55 -0.83 0.11", "Si#2": "-0.17 0.01 -0.04", "O#3": "-0.29 0.52 0.22", "O#4": "0.01 0.27 -0.30"}, "changes_of_bonds_with_those_moves": {"N#1–O#3": 1.28, "N#1–O#4": 0.75, "N#1–Si#2": -0.92, "N#1–Hf#9": 0.2}, "isotopes_in_r²SCAN": [{"change": "¹⁵N in place of ¹⁴N at N#1", "wavenumber_cm⁻¹": 991, "shift_cm⁻¹": -19.5}, {"change": "³⁰Si in place of ²⁸Si at Si#2", "wavenumber_cm⁻¹": 1010, "shift_cm⁻¹": -1.2}, {"change": "¹⁸O in place of ¹⁶O at O#3", "wavenumber_cm⁻¹": 996, "shift_cm⁻¹": -14.4}], "by_method_cm⁻¹": {"r²SCAN": 1011, "HSE06": 1069, "PBEsol": 999, "RPBE": 985}, "methods'_range_as_%_of_their_mean": 8.2}], "light_atoms_in_r²SCAN": [{"atom": "N#1", "neighbours_Å": {"O#3": 1.415, "O#4": 1.459, "Si#2": 1.817, "Hf#9": 2.553}, "principal_axes": [{"axis": "-0.64 0.75 -0.16", "force_constant_eV/Å²": 36.3, "own_wavenumber_cm⁻¹": 839, "quartiles_cm⁻¹": [560, 1010, 1010]}, {"axis": "0.48 0.55 0.68", "force_constant_eV/Å²": 20.5, "own_wavenumber_cm⁻¹": 631, "quartiles_cm⁻¹": [410, 680, 780]}, {"axis": "0.60 0.37 -0.71", "force_constant_eV/Å²": 17.1, "own_wavenumber_cm⁻¹": 576, "quartiles_cm⁻¹": [370, 590, 710]}]}, {"atom": "Si#2", "neighbours_Å": {"O#5": 1.716, "O#6": 1.737, "O#7": 1.774, "O#8": 1.811, "N#1": 1.817}, "principal_axes": [{"axis": "0.19 -0.75 0.63", "force_constant_eV/Å²": 37.5, "own_wavenumber_cm⁻¹": 604, "quartiles_cm⁻¹": [410, 580, 750]}, {"axis": "0.95 -0.02 -0.31", "force_constant_eV/Å²": 30.0, "own_wavenumber_cm⁻¹": 540, "quartiles_cm⁻¹": [310, 520, 680]}, {"axis": "0.24 0.66 0.71", "force_constant_eV/Å²": 24.0, "own_wavenumber_cm⁻¹": 483, "quartiles_cm⁻¹": [370, 450, 560]}]}], "bonds_by_method_Å": {"mean from N#1 to O#3 and O#4": {"r²SCAN": 1.437, "HSE06": 1.414, "PBEsol": 1.428, "RPBE": 1.444}, "mean from Si#2 to O#5, O#6 and O#7": {"r²SCAN": 1.742, "HSE06": 1.738, "PBEsol": 1.752, "RPBE": 1.752}}, "host_crystal": {"primitive_cell_Å": ["5.1136 0.0000 -0.0068", "0.0000 5.1816 0.0000", "-0.8647 0.0000 5.2237"], "supercell_matrices": {"96 sites": [[0, 0, -2], [2, 0, 1], [-1, -2, 0]]}}, "run_times": ["r²SCAN relaxation, force constants and local modes, in VASP, in the small cell (96 atoms): 4,733 s on 32 vCPUs (AMD EPYC).", "HSE06 relaxation and displacements, in VASP, in the small cell (96 atoms): 4,383 s on 32 vCPUs (AMD EPYC).", "PBEsol relaxation and displacements, in VASP, in the small cell (96 atoms): 1,109 s on 16 vCPUs (AMD EPYC).", "RPBE relaxation and displacements, in VASP, in the small cell (96 atoms): 1,543 s on 16 vCPUs (AMD EPYC).", "r²SCAN single point at another spin, in VASP, in the small cell (96 atoms): 264 s on 32 vCPUs (Intel Xeon)."]}